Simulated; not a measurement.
{"series": "Adsorption of the fluoromethanes on Ge(100)-(2×1), with one H on each dimer atom", "what_changes": "the number of F", "about": "These values are gathered from the members' own records, and the series may have further members that aren't given here. A pair of members is compared in the methods that have both. The methods disagree on it if two put it in opposite orders, each by more than any stated margin, and it's otherwise too close to tell if one is within that margin. Signs are counted likewise. A percentage is null where the mean size is within the margin. Agreement between methods doesn't show that they're right.", "quantities": [{"quantity": "adsorption energy, in eV", "methods_and_checks": ["Plane-wave PAW DFT, with one adsorbate in a periodic slab's cell. A learned potential proposed the poses, r²SCAN+rVV10 relaxed the best, and the other functionals took its lowest structure, which they relaxed again on metals and left as it was elsewhere, so another form may be lower in them. Each value is for the lowest structure found in which the adsorbate stays whole, counted from the clean slab and the free adsorbate, and is negative for binding. A member that reacted in every start, or in effect in its lowest structure, is missing. Reactions weren't searched for and no barrier was calculated, so a member with no remark on a lower product may be only metastable too. Members can also differ in their cell, as each one's coverage shows, and unlike surfaces in their slab's thickness and in how fully they're ended."], "members": [{"member": "CH4", "note": "0.8 per nm²; no bond to the surface; its class is unchecked against measurements", "r²SCAN+rVV10": -0.13, "rev-vdW-DF2": -0.12, "RPBE-D3": -0.14, "HSE06-D3": -0.18, "ωB97M-V": -0.17}, {"member": "CHF3", "note": "0.8 per nm²; no bond to the surface; its class is unchecked against measurements", "r²SCAN+rVV10": -0.22, "rev-vdW-DF2": -0.16, "RPBE-D3": -0.13, "HSE06-D3": -0.18, "ωB97M-V": -0.23}, {"member": "CF4", "note": "0.8 per nm²; no bond to the surface; its class is unchecked against measurements", "r²SCAN+rVV10": -0.19, "rev-vdW-DF2": -0.14, "RPBE-D3": -0.1, "HSE06-D3": -0.15, "ωB97M-V": -0.21}], "agreement": {"margin": 0.05, "all methods": {"on_each_member's_sign": {"agree": 3, "disagree": 0}, "on_each_pair's_order": {"agree": 0, "disagree": 0, "too_close_to_tell": 3}}, "rev-vdW-DF2 against r²SCAN+rVV10": {"on_each_member's_sign": {"agree": 3, "disagree": 0}, "on_each_pair's_order": {"agree": 0, "disagree": 0, "too_close_to_tell": 3}, "mean_difference": 0.04, "mean_absolute_difference_as_percent_of_the_mean_size": 22.2, "mean_absolute_difference_in_changes_between_members_as_percent_of_their_mean_size": 55.6}, "RPBE-D3 against r²SCAN+rVV10": {"on_each_member's_sign": {"agree": 3, "disagree": 0}, "on_each_pair's_order": {"agree": 0, "disagree": 0, "too_close_to_tell": 3}, "mean_difference": 0.0567, "mean_absolute_difference_as_percent_of_the_mean_size": 35.2, "mean_absolute_difference_in_changes_between_members_as_percent_of_their_mean_size": 111.1}, "HSE06-D3 against r²SCAN+rVV10": {"on_each_member's_sign": {"agree": 3, "disagree": 0}, "on_each_pair's_order": {"agree": 0, "disagree": 0, "too_close_to_tell": 3}, "mean_difference": 0.01, "mean_absolute_difference_as_percent_of_the_mean_size": 24.1, "mean_absolute_difference_in_changes_between_members_as_percent_of_their_mean_size": 100.0}, "ωB97M-V against r²SCAN+rVV10": {"on_each_member's_sign": {"agree": 3, "disagree": 0}, "on_each_pair's_order": {"agree": 1, "disagree": 0, "too_close_to_tell": 2}, "mean_difference": -0.0233, "mean_absolute_difference_as_percent_of_the_mean_size": 13.0, "mean_absolute_difference_in_changes_between_members_as_percent_of_their_mean_size": 33.3}}}]}